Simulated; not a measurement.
{"series": "Thermal ALD from Ru(EtCp)2 and H2", "what_changes": "the film or its face", "about": "These values are gathered from the members' own records, and the series may have further members that aren't given here. A pair of members is compared in the methods that have both. The methods disagree on it if two put it in opposite orders, each by more than any stated margin, and it's otherwise too close to tell if one is within that margin. Signs are counted likewise. A percentage is null where the mean size is within the margin. Agreement between methods doesn't show that they're right.", "quantities": [{"quantity": "the lowest temperature at which one dose of the precursor by itself leaves a C atom a nm² in broken ligands, in K", "methods_and_checks": ["Our own mean-field simulations of thermal ALD on one face of the film, every 25 °C from 50 to 650 °C, with rate constants from plane-wave DFT: rev-vdW-DF2's structures and vibrations, and each functional's single points. Doses are 10 Pa of the precursor for 2 s and 100 Pa of each co-reactant for 10 s. optB88-vdW is close kin to rev-vdW-DF2, and RPBE has no dispersion, which can give a molecule a false barrier to landing. The model has only the film's own surface and buries free carbon only where a quantity says so, so it can miss the decomposition that ends a real window. It assumes that by-products never return, so that an uphill cycle can run, that a dose of Si or B limits itself, and that just one layer of a compound film can react in a cycle, and mixes freely. It also assumes that H and a co-reactant's own species don't crowd the precursor's, though in DFT's layers they do. Many windows rest on that, so a note gives rev-vdW-DF2's value with shared crowding where it differs. Each cycle has its own list of steps, whose choice can change a carbon-bearing precursor's growth hundreds of times, and decide whether there is any. A full layer can jam, since a step's products need their whole size in it, which can give a false lack of growth. Growth can be very sensitive to those sizes: making one residue 7% smaller cut one cycle's a hundredfold, and giving fragments that differ only in H their own sizes, in place of one, moved some onsets by over 200 K, in several functionals alike. Growth counts as the film's where it's near its composition, the precursor doesn't go on depositing with its residues, and no one foreign solid stays favoured, with over one atom a nm² of its foreign elements on the face, through all the doses (in unlimited growth, the precursor's) of the last cycle, or of most of the last ones where they swing. One usually is after some dose, so a real film may be impure. Growth doesn't count as self-limited where a longer dose of the precursor, or of a co-reactant with Al or Zn, was found to raise the deposit steeply, to several layers. All four functionals put every checked deposition from a halide, a carbonyl or RuO4 too far uphill, by about half of its enthalpy's mean size, so a lack of growth, or etching, may be false even where they agree. This model missed our pass mark against published processes (70% of each outcome right, and temperatures within 50 K, better than guessing their median and 75% in order). So did an earlier version, whose cases guided its changes. It ran at its own doses, on flat faces, and is fitted to no case, but wasn't built blind to any. Growth counted, self-limited or not, at any temperature that the paper tried, unless one foreign solid stayed favoured. The figures are rev-vdW-DF2's. Its new cases are too few for a pass. Of 6 processes that grew the metal, it grew it in 3, but all of those are just old cases with one more dose. In 6 that grew an oxide or a nitride, it grew no metal, but nothing else either. For 7 precursors, its temperatures of decomposition were a mean 219 K from the published ones (42% of the absolute temperature; +162 K with its sign), or 120 K (23%; +40 K) if their carbon can become graphite, against 85 K for guessing their median. Many of the published ones are only upper bounds, and one is disputed. On the old cases, which are no test of the changes, it grew the metal in 19 of the 24 that did (RPBE in 4, and rev-vdW-DF2 in 2 if every adsorbate crowds every other), and wrongly in 3 of the 11 that didn't. It was off by 78 K (16%; +58 K) in 18 lowest reported temperatures of growth, against 47 K for guessing, and by 267 K (50%; +255 K) in 8 of decomposition, or 126 K (24%; +37 K) with graphite, against 86 K. Temperatures outside 50 to 650 °C count as those ends, and without graphite 9 of the 15 precursors didn't decompose below 650 °C. Most of the processes that grew the metal burn the ligands of Ru, Rh or Ir, and none confirms the model's growth from a chloride, or of a silicide or an aluminide. The model also missed our pass mark on published processes for Co, Cu, Ni, Pt, W and four nitrides, with no silicide or aluminide among them. They were listed beforehand, but the model was then changed after runs on closely related cycles, and a few weren't calculated. In rev-vdW-DF2 it grew the metal in 13 of 15 that did (7 if every adsorbate crowds every other, and 4 in RPBE), though two of those were only a Cu precursor's own decomposition. The count stayed at 13 until more of nitrogen's steps were added, which made it 14, but that came after these results had been seen, so the gain is no test. It grew the metal in just 2 of 12 more that had been set aside as poorer tests. It grew a conducting nitride in 2 of 10 that did, and only from 450 °C. Of 28 that gave an oxide, another nitride or nothing, it wrongly grew the conductor in 11 (4 with that crowding), and nothing in 14. With O₂ or O₃ as the only co-reactant, all 12 processes of Co, Cu, Ni and W really gave oxides, but it gave the metal in 7. It was off by a mean 122 K (23% of the absolute temperature; +89 K with its sign) in 11 lowest reported temperatures of growth, most of all on the nitrides, against 79 K for guessing their median. In 11 temperatures of decomposition, many only bounds and none on Cu or Ni, it was off by 264 K (51%; +264 K), or 135 K (26%; +84 K) with graphite, against 66 K. Those figures count as 650 °C the 2 that didn't grow below that, and the 7 that didn't decompose (1 with graphite)."], "members": [{"member": "Ru(0001)", "note": "None up to 923 K in RPBE. Perhaps lower in rev-vdW-DF2, r²SCAN+rVV10 and optB88-vdW. The precursor's carbon has no sink in the model's main runs, so any that stays shuts the face, and limits the growth by assumption. A lack of deposition by the precursor alone, or a window's upper end, is therefore no sign that it's stable. In the other limit, if its carbon can also become graphite with no barrier, which may be too easy, the precursor alone first goes on depositing at 250 °C in rev-vdW-DF2. Only bare C atoms and chains become graphite, so any other fragments can jam the face, and delay that by over 100 K.", "rev-vdW-DF2": 323.0, "r²SCAN+rVV10": 323.0, "optB88-vdW": 323.0}, {"member": "Ru(10-11)", "note": "None up to 923 K in RPBE. Perhaps lower in rev-vdW-DF2, r²SCAN+rVV10 and optB88-vdW. The precursor's carbon has no sink in the model's main runs, so any that stays shuts the face, and limits the growth by assumption. A lack of deposition by the precursor alone, or a window's upper end, is therefore no sign that it's stable. In the other limit, if its carbon can also become graphite with no barrier, which may be too easy, the precursor alone first goes on depositing at 325 °C in rev-vdW-DF2. Only bare C atoms and chains become graphite, so any other fragments can jam the face, and delay that by over 100 K.", "rev-vdW-DF2": 323.0, "r²SCAN+rVV10": 323.0, "optB88-vdW": 323.0}, {"member": "Ru(10-15)", "note": "Perhaps lower in rev-vdW-DF2, r²SCAN+rVV10 and optB88-vdW. In the model all sites are alike, and each fragment and top has the best place that was found, so on this face every site can act as the step's edge, and the terraces have no paths of their own. As the precursor lands, a ligand already lets go of much of its hold on the metal, so its binding includes that, and its first barriers aren't those of the whole molecule. Whether a search finds such a form is partly chance, and can make similar precursors' binding differ by over 2 eV. The precursor's carbon has no sink in the model's main runs, so any that stays shuts the face, and limits the growth by assumption. A lack of deposition by the precursor alone, or a window's upper end, is therefore no sign that it's stable. In the other limit, if its carbon can also become graphite with no barrier, which may be too easy, the precursor alone first goes on depositing at 300 °C in rev-vdW-DF2. Only bare C atoms and chains become graphite, so any other fragments can jam the face, and delay that by over 100 K.", "rev-vdW-DF2": 323.0, "r²SCAN+rVV10": 323.0, "optB88-vdW": 323.0, "RPBE": 548.0}], "agreement": {"margin": 25.0, "all methods but RPBE": {"on_each_member's_sign": {"agree": 3, "disagree": 0}, "on_each_pair's_order": {"agree": 0, "disagree": 0, "too_close_to_tell": 3}}, "all methods": {"on_each_member's_sign": {"agree": 3, "disagree": 0}, "on_each_pair's_order": {"agree": 0, "disagree": 0, "too_close_to_tell": 3}}, "r²SCAN+rVV10 against rev-vdW-DF2": {"on_each_member's_sign": {"agree": 3, "disagree": 0}, "on_each_pair's_order": {"agree": 0, "disagree": 0, "too_close_to_tell": 3}, "mean_difference": 0.0, "mean_absolute_difference_as_percent_of_the_mean_size": 0.0, "mean_absolute_difference_in_changes_between_members_as_percent_of_their_mean_size": null}, "optB88-vdW against rev-vdW-DF2": {"on_each_member's_sign": {"agree": 3, "disagree": 0}, "on_each_pair's_order": {"agree": 0, "disagree": 0, "too_close_to_tell": 3}, "mean_difference": 0.0, "mean_absolute_difference_as_percent_of_the_mean_size": 0.0, "mean_absolute_difference_in_changes_between_members_as_percent_of_their_mean_size": null}}}, {"quantity": "the lowest temperature at which the precursor by itself goes on depositing if its carbon can also become graphite with no barrier, in K", "methods_and_checks": ["Our own mean-field simulations of thermal ALD on one face of the film, every 25 °C from 50 to 650 °C, with rate constants from plane-wave DFT: rev-vdW-DF2's structures and vibrations, and each functional's single points. Doses are 10 Pa of the precursor for 2 s and 100 Pa of each co-reactant for 10 s. optB88-vdW is close kin to rev-vdW-DF2, and RPBE has no dispersion, which can give a molecule a false barrier to landing. The model has only the film's own surface and buries free carbon only where a quantity says so, so it can miss the decomposition that ends a real window. It assumes that by-products never return, so that an uphill cycle can run, that a dose of Si or B limits itself, and that just one layer of a compound film can react in a cycle, and mixes freely. It also assumes that H and a co-reactant's own species don't crowd the precursor's, though in DFT's layers they do. Many windows rest on that, so a note gives rev-vdW-DF2's value with shared crowding where it differs. Each cycle has its own list of steps, whose choice can change a carbon-bearing precursor's growth hundreds of times, and decide whether there is any. A full layer can jam, since a step's products need their whole size in it, which can give a false lack of growth. Growth can be very sensitive to those sizes: making one residue 7% smaller cut one cycle's a hundredfold, and giving fragments that differ only in H their own sizes, in place of one, moved some onsets by over 200 K, in several functionals alike. Growth counts as the film's where it's near its composition, the precursor doesn't go on depositing with its residues, and no one foreign solid stays favoured, with over one atom a nm² of its foreign elements on the face, through all the doses (in unlimited growth, the precursor's) of the last cycle, or of most of the last ones where they swing. One usually is after some dose, so a real film may be impure. Growth doesn't count as self-limited where a longer dose of the precursor, or of a co-reactant with Al or Zn, was found to raise the deposit steeply, to several layers. All four functionals put every checked deposition from a halide, a carbonyl or RuO4 too far uphill, by about half of its enthalpy's mean size, so a lack of growth, or etching, may be false even where they agree. This model missed our pass mark against published processes (70% of each outcome right, and temperatures within 50 K, better than guessing their median and 75% in order). So did an earlier version, whose cases guided its changes. It ran at its own doses, on flat faces, and is fitted to no case, but wasn't built blind to any. Growth counted, self-limited or not, at any temperature that the paper tried, unless one foreign solid stayed favoured. The figures are rev-vdW-DF2's. Its new cases are too few for a pass. Of 6 processes that grew the metal, it grew it in 3, but all of those are just old cases with one more dose. In 6 that grew an oxide or a nitride, it grew no metal, but nothing else either. For 7 precursors, its temperatures of decomposition were a mean 219 K from the published ones (42% of the absolute temperature; +162 K with its sign), or 120 K (23%; +40 K) if their carbon can become graphite, against 85 K for guessing their median. Many of the published ones are only upper bounds, and one is disputed. On the old cases, which are no test of the changes, it grew the metal in 19 of the 24 that did (RPBE in 4, and rev-vdW-DF2 in 2 if every adsorbate crowds every other), and wrongly in 3 of the 11 that didn't. It was off by 78 K (16%; +58 K) in 18 lowest reported temperatures of growth, against 47 K for guessing, and by 267 K (50%; +255 K) in 8 of decomposition, or 126 K (24%; +37 K) with graphite, against 86 K. Temperatures outside 50 to 650 °C count as those ends, and without graphite 9 of the 15 precursors didn't decompose below 650 °C. Most of the processes that grew the metal burn the ligands of Ru, Rh or Ir, and none confirms the model's growth from a chloride, or of a silicide or an aluminide. The model also missed our pass mark on published processes for Co, Cu, Ni, Pt, W and four nitrides, with no silicide or aluminide among them. They were listed beforehand, but the model was then changed after runs on closely related cycles, and a few weren't calculated. In rev-vdW-DF2 it grew the metal in 13 of 15 that did (7 if every adsorbate crowds every other, and 4 in RPBE), though two of those were only a Cu precursor's own decomposition. The count stayed at 13 until more of nitrogen's steps were added, which made it 14, but that came after these results had been seen, so the gain is no test. It grew the metal in just 2 of 12 more that had been set aside as poorer tests. It grew a conducting nitride in 2 of 10 that did, and only from 450 °C. Of 28 that gave an oxide, another nitride or nothing, it wrongly grew the conductor in 11 (4 with that crowding), and nothing in 14. With O₂ or O₃ as the only co-reactant, all 12 processes of Co, Cu, Ni and W really gave oxides, but it gave the metal in 7. It was off by a mean 122 K (23% of the absolute temperature; +89 K with its sign) in 11 lowest reported temperatures of growth, most of all on the nitrides, against 79 K for guessing their median. In 11 temperatures of decomposition, many only bounds and none on Cu or Ni, it was off by 264 K (51%; +264 K), or 135 K (26%; +84 K) with graphite, against 66 K. Those figures count as 650 °C the 2 that didn't grow below that, and the 7 that didn't decompose (1 with graphite)."], "members": [{"member": "Ru(0001)", "note": "No temperature can be given in RPBE. With shared crowding, 548 K. The precursor's carbon has no sink in the model's main runs, so any that stays shuts the face, and limits the growth by assumption. A lack of deposition by the precursor alone, or a window's upper end, is therefore no sign that it's stable. In the other limit, if its carbon can also become graphite with no barrier, which may be too easy, the precursor alone first goes on depositing at 250 °C in rev-vdW-DF2. Only bare C atoms and chains become graphite, so any other fragments can jam the face, and delay that by over 100 K.", "rev-vdW-DF2": 523.0, "r²SCAN+rVV10": 523.0, "optB88-vdW": 523.0}, {"member": "Ru(10-11)", "note": "No temperature can be given in RPBE. The precursor's carbon has no sink in the model's main runs, so any that stays shuts the face, and limits the growth by assumption. A lack of deposition by the precursor alone, or a window's upper end, is therefore no sign that it's stable. In the other limit, if its carbon can also become graphite with no barrier, which may be too easy, the precursor alone first goes on depositing at 325 °C in rev-vdW-DF2. Only bare C atoms and chains become graphite, so any other fragments can jam the face, and delay that by over 100 K.", "rev-vdW-DF2": 598.0, "r²SCAN+rVV10": 623.0, "optB88-vdW": 573.0}, {"member": "Ru(10-15)", "note": "In the model all sites are alike, and each fragment and top has the best place that was found, so on this face every site can act as the step's edge, and the terraces have no paths of their own. As the precursor lands, a ligand already lets go of much of its hold on the metal, so its binding includes that, and its first barriers aren't those of the whole molecule. Whether a search finds such a form is partly chance, and can make similar precursors' binding differ by over 2 eV. The precursor's carbon has no sink in the model's main runs, so any that stays shuts the face, and limits the growth by assumption. A lack of deposition by the precursor alone, or a window's upper end, is therefore no sign that it's stable. In the other limit, if its carbon can also become graphite with no barrier, which may be too easy, the precursor alone first goes on depositing at 300 °C in rev-vdW-DF2. Only bare C atoms and chains become graphite, so any other fragments can jam the face, and delay that by over 100 K.", "rev-vdW-DF2": 573.0, "r²SCAN+rVV10": 623.0, "optB88-vdW": 573.0, "RPBE": 773.0}], "agreement": {"margin": 25.0, "all methods but RPBE": {"on_each_member's_sign": {"agree": 3, "disagree": 0}, "on_each_pair's_order": {"agree": 2, "disagree": 0, "too_close_to_tell": 1}}, "all methods": {"on_each_member's_sign": {"agree": 3, "disagree": 0}, "on_each_pair's_order": {"agree": 2, "disagree": 0, "too_close_to_tell": 1}}, "r²SCAN+rVV10 against rev-vdW-DF2": {"on_each_member's_sign": {"agree": 3, "disagree": 0}, "on_each_pair's_order": {"agree": 2, "disagree": 0, "too_close_to_tell": 1}, "mean_difference": 25.0, "mean_absolute_difference_as_percent_of_the_mean_size": 4.4, "mean_absolute_difference_in_changes_between_members_as_percent_of_their_mean_size": 66.7}, "optB88-vdW against rev-vdW-DF2": {"on_each_member's_sign": {"agree": 3, "disagree": 0}, "on_each_pair's_order": {"agree": 2, "disagree": 0, "too_close_to_tell": 1}, "mean_difference": -8.33, "mean_absolute_difference_as_percent_of_the_mean_size": 1.5, "mean_absolute_difference_in_changes_between_members_as_percent_of_their_mean_size": 33.3}}}, {"quantity": "the width of the film's window of self-limited growth up to 400 °C, in K (25 for each temperature in it)", "methods_and_checks": ["Our own mean-field simulations of thermal ALD on one face of the film, every 25 °C from 50 to 650 °C, with rate constants from plane-wave DFT: rev-vdW-DF2's structures and vibrations, and each functional's single points. Doses are 10 Pa of the precursor for 2 s and 100 Pa of each co-reactant for 10 s. optB88-vdW is close kin to rev-vdW-DF2, and RPBE has no dispersion, which can give a molecule a false barrier to landing. The model has only the film's own surface and buries free carbon only where a quantity says so, so it can miss the decomposition that ends a real window. It assumes that by-products never return, so that an uphill cycle can run, that a dose of Si or B limits itself, and that just one layer of a compound film can react in a cycle, and mixes freely. It also assumes that H and a co-reactant's own species don't crowd the precursor's, though in DFT's layers they do. Many windows rest on that, so a note gives rev-vdW-DF2's value with shared crowding where it differs. Each cycle has its own list of steps, whose choice can change a carbon-bearing precursor's growth hundreds of times, and decide whether there is any. A full layer can jam, since a step's products need their whole size in it, which can give a false lack of growth. Growth can be very sensitive to those sizes: making one residue 7% smaller cut one cycle's a hundredfold, and giving fragments that differ only in H their own sizes, in place of one, moved some onsets by over 200 K, in several functionals alike. Growth counts as the film's where it's near its composition, the precursor doesn't go on depositing with its residues, and no one foreign solid stays favoured, with over one atom a nm² of its foreign elements on the face, through all the doses (in unlimited growth, the precursor's) of the last cycle, or of most of the last ones where they swing. One usually is after some dose, so a real film may be impure. Growth doesn't count as self-limited where a longer dose of the precursor, or of a co-reactant with Al or Zn, was found to raise the deposit steeply, to several layers. All four functionals put every checked deposition from a halide, a carbonyl or RuO4 too far uphill, by about half of its enthalpy's mean size, so a lack of growth, or etching, may be false even where they agree. This model missed our pass mark against published processes (70% of each outcome right, and temperatures within 50 K, better than guessing their median and 75% in order). So did an earlier version, whose cases guided its changes. It ran at its own doses, on flat faces, and is fitted to no case, but wasn't built blind to any. Growth counted, self-limited or not, at any temperature that the paper tried, unless one foreign solid stayed favoured. The figures are rev-vdW-DF2's. Its new cases are too few for a pass. Of 6 processes that grew the metal, it grew it in 3, but all of those are just old cases with one more dose. In 6 that grew an oxide or a nitride, it grew no metal, but nothing else either. For 7 precursors, its temperatures of decomposition were a mean 219 K from the published ones (42% of the absolute temperature; +162 K with its sign), or 120 K (23%; +40 K) if their carbon can become graphite, against 85 K for guessing their median. Many of the published ones are only upper bounds, and one is disputed. On the old cases, which are no test of the changes, it grew the metal in 19 of the 24 that did (RPBE in 4, and rev-vdW-DF2 in 2 if every adsorbate crowds every other), and wrongly in 3 of the 11 that didn't. It was off by 78 K (16%; +58 K) in 18 lowest reported temperatures of growth, against 47 K for guessing, and by 267 K (50%; +255 K) in 8 of decomposition, or 126 K (24%; +37 K) with graphite, against 86 K. Temperatures outside 50 to 650 °C count as those ends, and without graphite 9 of the 15 precursors didn't decompose below 650 °C. Most of the processes that grew the metal burn the ligands of Ru, Rh or Ir, and none confirms the model's growth from a chloride, or of a silicide or an aluminide. The model also missed our pass mark on published processes for Co, Cu, Ni, Pt, W and four nitrides, with no silicide or aluminide among them. They were listed beforehand, but the model was then changed after runs on closely related cycles, and a few weren't calculated. In rev-vdW-DF2 it grew the metal in 13 of 15 that did (7 if every adsorbate crowds every other, and 4 in RPBE), though two of those were only a Cu precursor's own decomposition. The count stayed at 13 until more of nitrogen's steps were added, which made it 14, but that came after these results had been seen, so the gain is no test. It grew the metal in just 2 of 12 more that had been set aside as poorer tests. It grew a conducting nitride in 2 of 10 that did, and only from 450 °C. Of 28 that gave an oxide, another nitride or nothing, it wrongly grew the conductor in 11 (4 with that crowding), and nothing in 14. With O₂ or O₃ as the only co-reactant, all 12 processes of Co, Cu, Ni and W really gave oxides, but it gave the metal in 7. It was off by a mean 122 K (23% of the absolute temperature; +89 K with its sign) in 11 lowest reported temperatures of growth, most of all on the nitrides, against 79 K for guessing their median. In 11 temperatures of decomposition, many only bounds and none on Cu or Ni, it was off by 264 K (51%; +264 K), or 135 K (26%; +84 K) with graphite, against 66 K. Those figures count as 650 °C the 2 that didn't grow below that, and the 7 that didn't decompose (1 with graphite)."], "members": [{"member": "Ru(0001)", "note": "The precursor's carbon has no sink in the model's main runs, so any that stays shuts the face, and limits the growth by assumption. A lack of deposition by the precursor alone, or a window's upper end, is therefore no sign that it's stable. In the other limit, if its carbon can also become graphite with no barrier, which may be too easy, the precursor alone first goes on depositing at 250 °C in rev-vdW-DF2. Only bare C atoms and chains become graphite, so any other fragments can jam the face, and delay that by over 100 K.", "rev-vdW-DF2": 0.0, "r²SCAN+rVV10": 0.0, "optB88-vdW": 0.0, "RPBE": 0.0}, {"member": "Ru(10-11)", "note": "The precursor's carbon has no sink in the model's main runs, so any that stays shuts the face, and limits the growth by assumption. A lack of deposition by the precursor alone, or a window's upper end, is therefore no sign that it's stable. In the other limit, if its carbon can also become graphite with no barrier, which may be too easy, the precursor alone first goes on depositing at 325 °C in rev-vdW-DF2. Only bare C atoms and chains become graphite, so any other fragments can jam the face, and delay that by over 100 K.", "rev-vdW-DF2": 0.0, "r²SCAN+rVV10": 0.0, "optB88-vdW": 0.0, "RPBE": 0.0}, {"member": "Ru(10-15)", "note": "In the model all sites are alike, and each fragment and top has the best place that was found, so on this face every site can act as the step's edge, and the terraces have no paths of their own. As the precursor lands, a ligand already lets go of much of its hold on the metal, so its binding includes that, and its first barriers aren't those of the whole molecule. Whether a search finds such a form is partly chance, and can make similar precursors' binding differ by over 2 eV. The precursor's carbon has no sink in the model's main runs, so any that stays shuts the face, and limits the growth by assumption. A lack of deposition by the precursor alone, or a window's upper end, is therefore no sign that it's stable. In the other limit, if its carbon can also become graphite with no barrier, which may be too easy, the precursor alone first goes on depositing at 300 °C in rev-vdW-DF2. Only bare C atoms and chains become graphite, so any other fragments can jam the face, and delay that by over 100 K.", "rev-vdW-DF2": 0.0, "r²SCAN+rVV10": 0.0, "optB88-vdW": 0.0, "RPBE": 0.0}], "agreement": {"margin": 25.0, "all methods but RPBE": {"on_each_member's_sign": {"agree": 0, "disagree": 0, "too_close_to_tell": 3}, "on_each_pair's_order": {"agree": 0, "disagree": 0, "too_close_to_tell": 3}}, "all methods": {"on_each_member's_sign": {"agree": 0, "disagree": 0, "too_close_to_tell": 3}, "on_each_pair's_order": {"agree": 0, "disagree": 0, "too_close_to_tell": 3}}, "r²SCAN+rVV10 against rev-vdW-DF2": {"on_each_member's_sign": {"agree": 0, "disagree": 0, "too_close_to_tell": 3}, "on_each_pair's_order": {"agree": 0, "disagree": 0, "too_close_to_tell": 3}, "mean_difference": 0.0, "mean_absolute_difference_as_percent_of_the_mean_size": null, "mean_absolute_difference_in_changes_between_members_as_percent_of_their_mean_size": null}, "optB88-vdW against rev-vdW-DF2": {"on_each_member's_sign": {"agree": 0, "disagree": 0, "too_close_to_tell": 3}, "on_each_pair's_order": {"agree": 0, "disagree": 0, "too_close_to_tell": 3}, "mean_difference": 0.0, "mean_absolute_difference_as_percent_of_the_mean_size": null, "mean_absolute_difference_in_changes_between_members_as_percent_of_their_mean_size": null}, "RPBE against rev-vdW-DF2": {"on_each_member's_sign": {"agree": 0, "disagree": 0, "too_close_to_tell": 3}, "on_each_pair's_order": {"agree": 0, "disagree": 0, "too_close_to_tell": 3}, "mean_difference": 0.0, "mean_absolute_difference_as_percent_of_the_mean_size": null, "mean_absolute_difference_in_changes_between_members_as_percent_of_their_mean_size": null}}}]}